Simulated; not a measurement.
{"series": "Adsorption of NHx on TiN(111), with a full layer of O in the places of the next N, and H on one O in three, beyond DFT", "what_changes": "the number of H", "about": "These values are gathered from the members' own records, and the series may have further members that aren't given here. A pair of members is compared in the methods that have both. The methods disagree on it if two put it in opposite orders, each by more than any stated margin, and it's otherwise too close to tell if one is within that margin. Signs are counted likewise. A percentage is null where the mean size is within the margin. Agreement between methods doesn't show that they're right.", "quantities": [{"quantity": "adsorption energy, in eV", "methods_and_checks": ["Plane-wave PAW DFT, with one adsorbate in a periodic slab's cell. A learned potential proposed the poses, r²SCAN+rVV10 relaxed the best, and the other functionals took its lowest structure, which they relaxed again on metals and left as it was elsewhere, so another form may be lower in them. Each value is for the lowest structure found in which the adsorbate stays whole, counted from the clean slab and the free adsorbate, and is negative for binding. A member that reacted in every start, or in effect in its lowest structure, is missing. Reactions weren't searched for and no barrier was calculated, so a member with no remark on a lower product may be only metastable too. Members can also differ in their cell, as each one's coverage shows, and unlike surfaces in their slab's thickness and in how fully they're ended. The methods beyond DFT are single points on r²SCAN+rVV10's structures. The RPA takes the whole slab and PBEsol's orbitals, and rSE adds renormalised single excitations. A CCSD(T)-corrected value is RPA+rSE's on the slab, or failing that r²SCAN+rVV10's, plus CCSD(T)'s difference from it on a capped cluster."], "members": [{"member": "N", "note": "1.1 per nm²; N bonded to the surface's Ti at 1.85 Å, with 3 Ti–N and 2 Ti–O bonds of the slab opened; in r²SCAN+rVV10 its class is unchecked against measurements; in RPA its class is unchecked against measurements", "RPA": -4.53, "r²SCAN+rVV10": -5.29, "rev-vdW-DF2": -5.31, "vdW-DF2": -6.15, "RPBE": -5.4}, {"member": "NH2", "note": "1.1 per nm²; N bonded to the surface's Ti at 1.89 Å, with 3 Ti–N bonds of the slab opened; the search also met a lower product of a reaction, at -3.47 eV in r²SCAN+rVV10; in r²SCAN+rVV10 its class is unchecked against measurements; in RPA its class is unchecked against measurements", "RPA": -1.74, "r²SCAN+rVV10": -2.04, "rev-vdW-DF2": -2.08, "vdW-DF2": -2.62, "RPBE": -2.04}, {"member": "NH3", "note": "1.1 per nm²; hydrogen-bonded; in r²SCAN+rVV10 its class is unchecked against measurements; in RPA its class is unchecked against measurements", "RPA": -0.58, "r²SCAN+rVV10": -0.71, "rev-vdW-DF2": -0.69, "vdW-DF2": -0.58}], "agreement": {"margin": 0.05, "all methods": {"on_each_member's_sign": {"agree": 3, "disagree": 0}, "on_each_pair's_order": {"agree": 3, "disagree": 0}}, "r²SCAN+rVV10 against RPA": {"on_each_member's_sign": {"agree": 3, "disagree": 0}, "on_each_pair's_order": {"agree": 3, "disagree": 0}, "mean_difference": -0.397, "mean_absolute_difference_as_percent_of_the_mean_size": 17.4, "mean_absolute_difference_in_changes_between_members_as_percent_of_their_mean_size": 15.9}, "rev-vdW-DF2 against RPA": {"on_each_member's_sign": {"agree": 3, "disagree": 0}, "on_each_pair's_order": {"agree": 3, "disagree": 0}, "mean_difference": -0.41, "mean_absolute_difference_as_percent_of_the_mean_size": 18.0, "mean_absolute_difference_in_changes_between_members_as_percent_of_their_mean_size": 17.0}, "vdW-DF2 against RPA": {"on_each_member's_sign": {"agree": 3, "disagree": 0}, "on_each_pair's_order": {"agree": 3, "disagree": 0}, "mean_difference": -0.833, "mean_absolute_difference_as_percent_of_the_mean_size": 36.5, "mean_absolute_difference_in_changes_between_members_as_percent_of_their_mean_size": 41.0}, "RPBE against RPA": {"on_each_member's_sign": {"agree": 2, "disagree": 0}, "on_each_pair's_order": {"agree": 1, "disagree": 0}, "mean_difference": -0.585, "mean_absolute_difference_as_percent_of_the_mean_size": 18.7, "mean_absolute_difference_in_changes_between_members_as_percent_of_their_mean_size": 20.4}}}]}